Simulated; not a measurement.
{"material": "amorphous Si₉₄Ti₆ oxynitride with 28% N", "family": "silicate, aluminate and oxynitride glasses", "design": {"Al": 0, "Mg": 0, "Sr": 0, "La": 0, "Y": 0, "Sc": 0, "Ta": 0, "Ti": 6, "nitrogen": 28}, "nominal_atomic_percent": {"Si": 34.13, "Ti": 2.18, "O": 45.86, "N": 17.83}, "method": "One small cell of this glass, which a learned potential quenched from the melt. r²SCAN in the DFT code relaxed the atoms without spin, in a cell whose volume the potential had set, and HSE06 was run on the result. A gap lies between a cell's highest filled and lowest empty levels at Γ, so tail and defect states count. The formation energy is from the elements' crystals and O₂ and N₂ molecules, with no correction. The quench is many orders of magnitude faster than any real melt's, and the glass has no hydrogen or pores, so a deposited film may be denser or lighter. This composition may crystallise, unmix or lose nitrogen when it is really melted.", "check_against_measurements": "None of these values has been checked against measurements.", "atoms_in_the_cell": {"N": 14, "O": 37, "Si": 27, "Ti": 2}, "shows_crystalline_order": false, "formation_energy_ev_per_atom": -2.362, "r2scan_gap_ev": 2.617, "hse06_gap_ev": 3.775, "relaxation": {"converged": true, "steps": 4, "energy_change_ev": -0.094, "largest_force_left_ev_per_angstrom": 0.054}, "structure_from_the_learned_potential": {"cubic_cell_side_angstrom": 10.212, "positions_angstrom": {"N": [[3.216, 6.727, 8.382], [8.274, 7.208, 4.168], [8.585, 8.414, 9.027], [0.129, 2.473, 3.997], [2.875, 2.148, 4.232], [8.083, 3.595, 3.571], [1.235, 2.491, 6.639], [6.457, 5.667, 2.533], [4.526, 5.189, 0.231], [4.716, 0.026, 5.333], [3.44, 9.536, 7.9], [9.57, 8.725, 6.34], [1.747, 5.568, 0.429], [5.194, 3.279, 3.817]], "O": [[8.685, 0.878, 1.851], [6.639, 6.906, 0.123], [6.912, 8.718, 5.999], [3.156, 4.292, 5.598], [6.688, 4.996, 5.434], [3.1, 4.723, 2.803], [10.018, 6.165, 2.313], [8.414, 9.805, 4.099], [0.532, 6.774, 8.394], [9.221, 5.912, 10.123], [8.963, 3.24, 6.199], [10.01, 3.738, 1.278], [5.821, 0.597, 7.798], [7.537, 8.535, 1.863], [3.191, 4.113, 8.21], [0.76, 9.769, 8.424], [5.725, 8.052, 3.779], [4.845, 1.609, 10.036], [2.03, 8.314, 10.039], [7.385, 1.769, 9.618], [2.896, 3.058, 0.856], [7.176, 4.266, 0.162], [3.825, 1.999, 6.962], [2.011, 8.011, 6.282], [2.402, 0.712, 10.095], [9.131, 0.919, 7.51], [10.051, 5.206, 4.762], [8.153, 6.008, 7.6], [9.373, 3.208, 8.736], [6.269, 0.58, 2.945], [6.349, 9.622, 10.082], [4.57, 7.669, 6.167], [5.503, 5.6, 7.798], [3.823, 0.876, 2.125], [6.999, 3.634, 7.804], [0.621, 7.79, 4.19], [1.239, 0.102, 5.055]], "Si": [[0.107, 5.308, 0.966], [0.868, 8.775, 5.471], [1.846, 6.814, 9.402], [7.327, 8.371, 0.05], [7.767, 3.277, 9.187], [9.475, 9.553, 7.87], [6.087, 0.855, 9.362], [6.185, 5.442, 0.778], [4.401, 0.497, 6.986], [3.494, 1.565, 0.72], [7.691, 10.134, 2.689], [9.81, 2.422, 7.333], [6.865, 5.087, 7.073], [6.951, 7.224, 3.09], [3.536, 3.722, 4.08], [3.343, 7.945, 7.181], [4.174, 5.353, 8.684], [2.196, 9.673, 9.125], [6.551, 4.344, 3.868], [9.833, 6.553, 3.854], [9.37, 3.71, 4.726], [2.808, 3.261, 6.868], [9.14, 6.737, 8.711], [8.302, 8.606, 5.209], [1.384, 1.746, 4.944], [5.446, 8.699, 5.275], [3.098, 4.646, 1.131]], "Ti": [[4.657, 1.285, 3.731], [9.249, 2.556, 2.441]]}}, "structure_relaxed_by_dft": {"cubic_cell_side_angstrom": 10.212, "positions_angstrom": {"N": [[3.21, 6.716, 8.379], [8.268, 7.196, 4.172], [8.584, 8.412, 9.04], [0.155, 2.471, 4.002], [2.894, 2.146, 4.249], [8.089, 3.596, 3.576], [1.232, 2.486, 6.631], [6.475, 5.671, 2.513], [4.531, 5.176, 0.223], [4.702, 0.015, 5.328], [3.433, 9.532, 7.897], [9.572, 8.732, 6.345], [1.741, 5.575, 0.431], [5.196, 3.294, 3.805]], "O": [[8.689, 0.881, 1.868], [6.641, 6.922, 0.113], [6.905, 8.705, 6.006], [3.189, 4.299, 5.608], [6.7, 5.007, 5.427], [3.109, 4.73, 2.806], [10.019, 6.17, 2.319], [8.412, 9.801, 4.108], [0.524, 6.776, 8.403], [9.22, 5.92, 10.14], [8.957, 3.226, 6.192], [10.009, 3.742, 1.288], [5.812, 0.589, 7.795], [7.526, 8.542, 1.862], [3.209, 4.091, 8.211], [0.76, 9.775, 8.402], [5.738, 8.054, 3.782], [4.828, 1.624, 10.025], [2.02, 8.321, 10.028], [7.373, 1.773, 9.607], [2.889, 3.066, 0.862], [7.165, 4.27, 0.132], [3.824, 1.99, 6.959], [2.011, 7.999, 6.286], [2.383, 0.729, 10.084], [9.121, 0.92, 7.511], [10.046, 5.206, 4.769], [8.15, 6.004, 7.622], [9.359, 3.213, 8.729], [6.28, 0.598, 2.971], [6.343, 9.636, 10.087], [4.577, 7.656, 6.168], [5.507, 5.605, 7.79], [3.821, 0.857, 2.106], [6.977, 3.627, 7.782], [0.617, 7.791, 4.197], [1.247, 0.091, 5.074]], "Si": [[0.102, 5.305, 0.983], [0.875, 8.769, 5.48], [1.845, 6.819, 9.406], [7.328, 8.391, 0.057], [7.752, 3.275, 9.157], [9.474, 9.562, 7.876], [6.068, 0.859, 9.36], [6.186, 5.451, 0.762], [4.394, 0.492, 6.973], [3.481, 1.573, 0.71], [7.691, 10.146, 2.706], [9.809, 2.424, 7.335], [6.867, 5.082, 7.067], [6.957, 7.229, 3.086], [3.54, 3.725, 4.087], [3.351, 7.938, 7.18], [4.175, 5.343, 8.669], [2.2, 9.677, 9.119], [6.559, 4.332, 3.862], [9.838, 6.548, 3.863], [9.382, 3.709, 4.725], [2.818, 3.252, 6.861], [9.139, 6.734, 8.725], [8.298, 8.603, 5.216], [1.407, 1.726, 4.947], [5.442, 8.697, 5.275], [3.095, 4.653, 1.142]], "Ti": [[4.649, 1.285, 3.704], [9.268, 2.547, 2.47]]}}, "run_times": ["a learned potential's quench at 7 K/ps in LAMMPS, 4 melts to a run, 4 runs (397 to 402 atoms): 3,473 to 4,824 s each on 4 vCPUs (AMD EPYC, Intel Xeon).", "a learned potential's quench of 6 small cells in LAMMPS (80 atoms): 274 s on 4 vCPUs (AMD EPYC).", "r²SCAN relaxation, 6 runs (77 to 80 atoms): 13 to 149 s each on 16 vCPUs (AMD EPYC, Intel Xeon).", "r²SCAN single point, 6 runs (77 to 80 atoms): 5 to 17 s each on 16 vCPUs (AMD EPYC, Intel Xeon).", "HSE06 single point, 6 runs (77 to 80 atoms): 14 to 26 s each on 16 vCPUs (AMD EPYC, Intel Xeon)."]}